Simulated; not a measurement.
{"formula": "Y2Ge9", "space_group": "Pmmn", "property": "plasma frequency and Fermi velocity", "method": {"name": "r²SCAN", "program": "The DFT code and BoltzTraP2 26.3.1", "known_error": "In our tests on 28 metals, its plasma frequencies missed the measured ones by 13% in the median and were mostly too high, most of all in the magnets Fe and FeSn, at 1.7 and 2.6 times the measured."}, "notes": ["BoltzTraP2 interpolated the bands from 1459 irreducible k-points. The sums over the Fermi surface are at 300 K, without spin–orbit coupling. The plasma frequency is Drude's, unscreened. All electrons are taken to have one mean free path λ, which isn't calculated. Correlations that make electrons heavier are left out."], "structure": {"origin_choice": 2, "cell": {"a": 3.935, "b": 9.447, "c": 12.276}, "sites": [["Y", "2a", 0.25, 0.25, 0.1112], ["Y", "2a", 0.25, 0.25, 0.6307], ["Ge", "2a", 0.25, 0.25, 0.8694], ["Ge", "4e", 0.25, 0.5575, 0.2335], ["Ge", "4e", 0.25, 0.5807, 0.0294], ["Ge", "4e", 0.25, 0.5788, 0.5192], ["Ge", "4e", 0.25, 0.6021, 0.72]], "relaxed_in": "r²SCAN", "starting_structure": "a guess, made by putting other elements into another crystal's structure, and relaxing or resizing it with learned potentials"}, "values": {"plasma_frequency_eV": 3.98, "rms_fermi_velocity_1e5_m_per_s": 6.55, "resistivity_times_mean_free_path_1e-16_ohm_m2": 21.9, "lowest_plasma_frequency_eV": 1.97, "highest_plasma_frequency_eV": 5.2, "resistivity_times_mean_free_path_along_best_axis_1e-16_ohm_m2": 13.3, "resistivity_times_mean_free_path_along_worst_axis_1e-16_ohm_m2": 69.6}, "ground_state": {"method": "r²SCAN", "program": "dft", "energy_above_hull_meV_per_atom": 115, "magnetic_order": "none"}, "notes_on_the_results": {"notes": ["The plasma frequency is 5.20 eV along b, 4.08 along a and 1.97 along c, with a root mean square of 3.98. On their own k-mesh, these sums have 0.29 states per eV and atom at the Fermi level.", "The resistivity times λ is 13.3 × 10⁻¹⁶ Ω m² along b, 21.0 along a and 69.6 along c, with a harmonic mean of 21.9."]}, "run_times": {"this_property": ["r²SCAN single point with band energies, 10 runs (22 atoms, 120 k-points): from 19 s (bands at 40 k-points) to 1.8 min (bands at 320 k-points) on 16 vCPUs (AMD EPYC), summing to 12 min.", "BoltzTraP2, band interpolation and Boltzmann transport, 5 runs (22 atoms): from 4 s (7 bands, 40 irreducible k-points) to 18 s (8 bands, 1,459 irreducible k-points) on 4 vCPUs (AMD EPYC), summing to 37 s.", "Together these used 3.3 vCPU-hours."]}}